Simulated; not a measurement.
{"title": "A surface atom hands back one end group and leaves with two (the surface: Ge(110), with one H on each top Ge atom; the site: 1; the atom's end groups: Cl₃; the atom's bonds to the solid: 1; the earlier steps: 2 × HCl; the group that moves: Cl)", "sort": "a surface atom hands back one end group and leaves with two", "series": [{"series": "A surface atom hands back one end group and leaves with two (the atom's end groups: Cl₃; the atom's bonds to the solid: 1; the earlier steps: 2 × HCl; the group that moves: Cl)", "what_changes": "the surface and its site", "here": "Ge(110), with one H on each top Ge atom; site 1; (*Ge)GeCl₃"}, {"series": "A surface atom hands back one end group and leaves with two (the surface: Ge(110), with one H on each top Ge atom; the site: 1; the atom's end groups: X₃; the atom's bonds to the solid: 1; the earlier steps: 2 × HX; the group that moves: X)", "what_changes": "the halogen X", "here": "Cl"}], "method": "The structures were to be converged with r²SCAN+rVV10 on a slab, in VASP 6.6.1, after any search for them with a learned potential.", "no_result": "The step wasn't searched, since the product of the earlier step (*Ge)(*GeH)GeCl₂ + HCl(g) → (*Ge)GeCl₃ + *GeH₂ rearranged as it relaxed. ", "run_times": ["r²SCAN+rVV10 relaxation in VASP, with the learned potential PET-MAD choosing the steps (84 atoms): 675 s on 16 vCPUs (AMD EPYC).", "r²SCAN+rVV10 single point in VASP, after a rough start in RPBE, 6 runs (84 to 88 atoms): 225 to 1,871 s each on 32 vCPUs (AMD EPYC, Intel Xeon).", "search for the lowest product with the learned potential PET-MAD and D3(BJ), 3 runs (86 to 88 atoms): 186 to 342 s each on 16 vCPUs (AMD EPYC).", "r²SCAN+rVV10 relaxation in VASP, with the learned potential PET-MAD choosing the steps, 5 runs (84 to 88 atoms): 445 to 2,472 s each on 32 vCPUs (AMD EPYC).", "r²SCAN+rVV10 relaxation of a molecule in VASP, with the learned potential PET-MAD choosing the steps (2 atoms): 57 s on 8 vCPUs (AMD EPYC).", "r²SCAN+rVV10 single point of a molecule in VASP, after a rough start in RPBE (2 atoms): 91 s on 8 vCPUs (AMD EPYC)."]}